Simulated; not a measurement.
{"material": "P-62m TaN(10-11) on Pm-3m CsPbF₃(100)", "family": "metals on semiconductors and insulators", "design": {"substrate": "CsPbF3", "film": "TaN", "fit": 1}, "method": "One abrupt interface between two stoichiometric slabs in vacuum, at 0 K, with the film strained to the substrate. Indices are on the axes of each space group's standard setting. Each crystal was relaxed beforehand in r²SCAN+rVV10 in VASP. The learned potential PET-MAD ranked its faces and endings, and with D3 chose the arrangement, and but for magnetic metals and some other magnets set the film's thinning and inner displacements and each slab's far face, which DFT holds as they are. r²SCAN+rVV10 in our DFT code (PAW, 480 eV, dipole correction) relaxed up to 6 Å on each side of the interface, and the same atoms of each slab alone, for up to three pairs of endings. The values are those of the pair with the highest work of separation less the cost of its two cuts, which is the potential's. Band edges are those of the unstrained bulk crystals in HSE06, plus any spin–orbit shift, lined up by the atoms' potentials in each slab's middle, and followed to the interface along any field there. The spin–orbit shifts of CsPbF₃ are HSE06's own, on that build. They're how far the whole zone's edges move, against the mean potential, when the coupling is turned on.", "check_against_measurements": {"summary": "The barriers were compared with published measurements on 249 pairs, whatever face was measured and with a pair's two barriers related by its measured gap, and were 0.45 eV off for electrons and 0.53 for holes (root mean square), with the largest misses on wide gaps. Their differences between two substrates under one metal beat predicting none, though for electrons only narrowly without the gaps of over 5 eV, but those between two metals on one substrate didn't: they were 0.44 eV off against 0.38, though 70% of those measured at 0.2 eV or more had the right sign. The works were compared with those of 62 pairs, mostly from liquid drops on ceramics or glass and then raised by 28% (the median by which the solid metals' calculated surface energies exceed their liquids' measured surface tensions), and were 0.76 J/m² too high on average, most of all on nitrides, SiC and diamond, and their differences were worse than predicting none (1.04 against 0.54 J/m²). The dipole is unchecked. Where two metals' barriers were calculated to differ by 0.65 eV or more, the measured difference was typically a third of that, so a ranking of metals is the calculation's, and may not hold in real contacts. The 25 electron barriers that were calculated at 0.6 eV or less, with 1.5 eV or more for holes, were 0.5 eV too low on average. About a fifth of the library was added after this comparison: most of its magnets, ordered alloys and semimetals, every crystal of over 24 atoms, and those with Pr, Nd or a noble gas. Eleven electron barriers with those metals, seven of them Cr's, were then 0.77 eV off, or 0.43 without Cr on BN, which was 2.2 eV too low. Three more were stopped unfinished.", "properties": {"electron barrier": {"bar": "missed, with an error in a change of substrate of 0.63 eV, against a bar of 0.40 and 1.31 for predicting no change", "least_change_taken_as_resolved": "0.65 eV"}, "hole barrier": {"bar": "missed, with an error in a change of substrate of 0.80 eV, against a bar of 0.40 and 1.71 for predicting no change", "least_change_taken_as_resolved": "0.8 eV"}}, "failed": {"a barrier's change between two metals on one substrate": "an error of 0.44 eV, against a bar of 0.40 and 0.38 for predicting no change", "work of separation": "an error in a change of 1.04 J/m², against a bar of 0.45 and 0.54 for predicting no change"}}, "known_limit": "Against measurements of liquid metals on crystals with a gap, this method's works of separation did worse than predicting no change. They are those of ideal, clean faces, and can be many times the measured ones, above all on diamond, SiC and nitrides.", "warnings": ["Nothing tests how far the two crystals would react in time, or whether this interface could be grown. Other faces, endings or oxygen contents can give very different values."], "caution": "Some of these results are doubtful; see the notes after them.", "substrate": {"formula": "CsPbF3", "space_group": "Pm-3m", "lattice_lengths_A": [4.801, 4.801, 4.801], "face": "(100)", "cells_in_the_ending": 1, "outer_planes_before_relaxing": "PbF₂, CsF at 2.4 Å", "on_the_relaxed_bare_face": "each element's outermost atom lies at a depth of 0.0 Å for Pb, 0.4 Å for F and 2.3 Å for Cs", "hse06_gap_eV": 2.59, "r2scan_rvv10_gap_without_spin_orbit_coupling_eV": 3.04, "spin_orbit_coupling_included": true, "bare_ionisation_energy_eV": 4.65, "bare_electron_affinity_eV": 2.06}, "film": {"formula": "TaN", "space_group": "P-62m", "lattice_lengths_A": [5.193, 5.193, 2.905], "face": "(10-11)", "cells_in_the_ending": 1, "outer_planes_before_relaxing": "N, Ta at 0.6 Å, TaN at 1.0 Å, Ta at 1.4 Å", "on_the_relaxed_bare_face": "each element's outermost atom lies at a depth of 0.0 Å for N and 0.5 Å for Ta", "note": "The lattice lengths are the unstrained crystal's, and the bare levels the strained film's.", "bare_work_function_eV": 4.04}, "fit": "4 cells of TaN(10-11) on 5 of CsPbF₃(100), with [10-1-2] along [012], in 115.3 Å² and 220 atoms; the film is strained by +3.4% and +0.3% in the plane and −0.7% along its normal", "values": {"electron_barrier_eV": 1.12, "hole_barrier_eV": 1.47, "work_of_separation_J_per_m2": 1.25, "shortest_distance_across_A": 1.96, "interface_dipole_eV": 0.85}, "standard_errors": {"work_of_separation_J_per_m2": 0.03, "electron_barrier_eV": 0.75, "hole_barrier_eV": 0.75, "interface_dipole_eV": 1.14, "shortest_distance_across_A": 0.03}, "definitions": {"electron_barrier_eV": "The substrate's conduction edge less the Fermi level.", "hole_barrier_eV": "The Fermi level less the substrate's valence edge.", "work_of_separation_J_per_m2": "The energy to part the interface into two relaxed slabs, with the film still strained.", "shortest_distance_across_A": "The shortest distance between an atom of the substrate and one of the film.", "interface_dipole_eV": "How far joining raises the film's levels against the substrate's, from where a common vacuum level puts them.", "standard_errors": "Rough allowances for tied endings, a field in a slab, charge in r²SCAN's bands or a semimetal's gap on the k-mesh. They aren't statistical, and leave out the method's own error."}, "search": ["the learned potential PET-MAD, with D3's dispersion, relaxed 32 placings of 2 pairs of endings, and has a work of separation of 1.14 J/m² for this one", "CsPbF₃ ends, before relaxing and in one cell of its face, in PbF₂, CsF at 2.4 Å", "TaN ends, before relaxing and in one cell of its face, in N, Ta at 0.6 Å, TaN at 1.0 Å, Ta at 1.4 Å"], "other_endings": null, "bonding": "shortest distance across 1.96 Å (Ta–F, the film's atom first); contacts within 1.17 times their covalent radii and 0.7 Å of both atoms' shortest: Ta–F 3.5 per nm² at 1.96–2.00 Å, Ta–Pb 4.3 per nm² at 3.07–3.42 Å", "structure": {"cell_A": [[4.801, 9.603, 0.0], [-9.603, 4.801, 0.0], [0.0, 0.0, 44.8]], "symbols": "Cs F Pb F F Cs F Pb F F Cs F Pb F F Cs F Pb F F Cs F Pb F F Cs F Pb F F Cs F Pb F F Cs F Pb F F Cs F Pb F F Cs F Pb F F Cs F Pb F F Cs F Pb F F Cs F Pb F F Cs F Pb F F Cs F Pb F F Cs F Pb F F Cs F Pb F F Cs F Pb F F Cs F Pb F F Cs F Pb F F N Ta Ta N Ta N N Ta Ta N Ta N N Ta Ta N Ta N N Ta Ta N Ta N N Ta Ta N Ta N N Ta Ta N Ta N N Ta Ta N Ta N N Ta Ta N Ta N N Ta Ta N Ta N N Ta Ta N Ta N N Ta Ta N Ta N N Ta Ta N Ta N N Ta Ta N Ta N N Ta Ta N Ta N N Ta Ta N Ta N N Ta Ta N Ta N N Ta Ta N Ta N N Ta Ta N Ta N N Ta Ta N Ta N N Ta Ta N Ta N", "substrate_atoms": 100, "positions_from_the_learned_potential_A": [[-4.78, 4.8, 7.44], [-2.43, 7.2, 7.28], [-2.37, 7.22, 9.57], [-4.74, 7.17, 9.46], [-2.46, 4.82, 9.47], [-4.8, 4.8, 12.11], [-2.4, 7.2, 12.11], [-2.4, 7.2, 14.52], [-4.8, 7.2, 14.52], [-2.4, 4.8, 14.52], [-4.8, 4.8, 16.92], [-2.4, 7.2, 16.92], [-2.4, 7.2, 19.32], [-4.8, 7.2, 19.32], [-2.4, 4.8, 19.32], [-4.9, 4.85, 21.54], [-2.7, 6.88, 21.79], [-2.01, 7.18, 24.07], [-4.78, 6.86, 24.74], [-0.17, 4.49, 24.78], [-4.78, 9.61, 7.44], [-2.43, 12.0, 7.28], [-2.37, 12.02, 9.57], [-4.74, 11.97, 9.46], [-2.46, 9.63, 9.47], [-4.8, 9.6, 12.11], [-2.4, 12.0, 12.11], [-2.4, 12.0, 14.52], [-4.8, 12.0, 14.52], [-2.4, 9.6, 14.52], [-4.8, 9.6, 16.92], [-2.4, 12.0, 16.92], [-2.4, 12.0, 19.32], [-4.8, 12.0, 19.32], [-2.4, 9.6, 19.32], [-4.61, 9.61, 21.73], [-2.55, 11.99, 21.69], [-2.03, 12.53, 24.44], [-4.87, 12.82, 24.7], [-2.34, 9.28, 23.67], [-9.58, 4.8, 7.44], [-7.23, 7.2, 7.28], [-7.17, 7.22, 9.57], [0.06, 2.37, 9.46], [-7.26, 4.82, 9.47], [0.0, 0.0, 12.11], [-7.2, 7.2, 12.11], [-7.2, 7.2, 14.52], [-0.0, 2.4, 14.52], [-7.2, 4.8, 14.52], [0.0, 0.0, 16.92], [-7.2, 7.2, 16.92], [-7.2, 7.2, 19.32], [-0.0, 2.4, 19.32], [-7.2, 4.8, 19.32], [-4.62, 14.18, 21.52], [-6.77, 7.31, 21.79], [-7.4, 7.41, 23.97], [0.08, 2.25, 23.07], [-7.14, 5.09, 23.58], [0.02, 4.8, 7.44], [2.38, 7.2, 7.28], [2.43, 7.22, 9.57], [0.06, 7.17, 9.46], [2.35, 4.82, 9.47], [-0.0, 4.8, 12.11], [2.4, 7.2, 12.11], [2.4, 7.2, 14.52], [-0.0, 7.2, 14.52], [2.4, 4.8, 14.52], [-0.0, 4.8, 16.92], [2.4, 7.2, 16.92], [2.4, 7.2, 19.32], [-0.0, 7.2, 19.32], [2.4, 4.8, 19.32], [-0.09, 4.79, 21.45], [2.95, 7.2, 21.77], [2.25, 7.21, 23.89], [0.12, 7.34, 23.03], [2.32, 4.94, 23.34], [0.02, 9.61, 7.44], [-2.43, 2.4, 7.28], [-2.37, 2.42, 9.57], [0.06, 11.97, 9.46], [2.35, 9.63, 9.47], [-0.0, 9.6, 12.11], [-2.4, 2.4, 12.11], [-2.4, 2.4, 14.52], [-0.0, 12.0, 14.52], [2.4, 9.6, 14.52], [-0.0, 9.6, 16.92], [-2.4, 2.4, 16.92], [-2.4, 2.4, 19.32], [-0.0, 12.0, 19.32], [2.4, 9.6, 19.32], [-0.13, 9.98, 21.72], [-2.73, 2.67, 21.94], [-1.96, 2.08, 24.11], [0.15, 10.42, 24.8], [2.57, 9.62, 23.31], [-1.58, 10.0, 37.52], [0.01, 11.03, 36.93], [-1.29, 2.23, 36.67], [0.42, 1.15, 36.76], [1.87, 8.67, 36.32], [1.87, 10.9, 35.81], [-0.95, 11.34, 35.18], [-3.98, 2.91, 34.67], [-0.65, 9.52, 34.29], [1.21, 8.62, 34.29], [2.65, 10.21, 33.9], [-2.27, 2.72, 33.34], [-0.25, 0.76, 32.8], [1.53, 7.95, 32.26], [0.06, 10.98, 31.86], [1.89, 10.06, 31.86], [-1.43, 2.03, 31.46], [-1.55, 10.16, 30.93], [0.47, 2.2, 30.38], [2.23, 9.38, 29.82], [-4.02, 2.82, 29.44], [-2.17, 1.88, 29.44], [-0.72, 9.47, 29.04], [-0.86, 11.58, 28.53], [1.22, 9.58, 27.88], [-1.77, 1.28, 27.44], [-8.14, 6.49, 27.09], [-1.47, 9.36, 27.04], [0.04, 10.94, 26.68], [-0.13, 0.91, 26.18], [-6.38, 6.4, 37.52], [-4.79, 7.43, 36.93], [-1.29, 8.23, 36.67], [0.42, 7.15, 36.76], [-2.94, 5.07, 36.32], [-2.93, 7.3, 35.81], [-5.75, 7.74, 35.18], [-3.98, 8.91, 34.67], [-5.45, 5.92, 34.29], [-3.59, 5.02, 34.29], [-2.15, 6.61, 33.9], [-2.27, 8.72, 33.34], [-0.25, 6.77, 32.8], [-3.27, 4.35, 32.26], [-4.74, 7.38, 31.86], [-2.91, 6.46, 31.86], [-1.43, 8.03, 31.46], [-6.35, 6.56, 30.93], [0.47, 8.2, 30.38], [-2.57, 5.78, 29.82], [-4.01, 8.82, 29.44], [-2.18, 7.88, 29.44], [-5.52, 5.87, 29.03], [-5.64, 7.98, 28.51], [-3.6, 5.98, 27.89], [-1.8, 7.29, 27.42], [1.46, 7.68, 27.11], [-6.28, 5.75, 27.04], [-4.75, 7.37, 26.66], [-0.12, 6.93, 26.19], [3.22, 7.6, 37.52], [-4.79, 13.43, 36.93], [-6.09, 4.63, 36.67], [-4.38, 3.55, 36.76], [-2.94, 11.07, 36.32], [-2.93, 13.3, 35.81], [3.85, 8.94, 35.18], [-8.78, 5.31, 34.67], [-5.45, 11.92, 34.29], [-3.59, 11.03, 34.29], [-2.15, 12.61, 33.9], [-7.07, 5.12, 33.34], [-5.05, 3.16, 32.8], [-3.27, 10.35, 32.26], [-4.74, 13.38, 31.86], [-2.91, 12.46, 31.86], [-6.24, 4.43, 31.46], [3.25, 7.76, 30.92], [-4.33, 4.6, 30.38], [-2.57, 11.78, 29.83], [-8.82, 5.21, 29.45], [-6.97, 4.28, 29.45], [-5.52, 11.87, 29.04], [3.97, 9.17, 28.5], [-3.61, 11.98, 27.94], [-6.62, 3.67, 27.43], [-3.37, 4.08, 27.09], [3.33, 6.96, 27.02], [-4.74, 13.34, 26.63], [-4.93, 3.32, 26.14], [-1.58, 4.0, 37.52], [0.01, 5.03, 36.93], [-6.09, 10.63, 36.67], [-4.38, 9.55, 36.76], [-7.74, 7.47, 36.32], [1.87, 4.9, 35.81], [-0.95, 5.34, 35.18], [0.82, 6.51, 34.67], [-0.65, 3.52, 34.29], [1.21, 2.62, 34.29], [-6.96, 9.01, 33.9], [2.53, 6.32, 33.34], [-5.05, 9.17, 32.8], [-8.07, 6.75, 32.26], [0.06, 4.98, 31.86], [1.89, 4.06, 31.86], [-6.24, 10.43, 31.46], [-1.55, 4.16, 30.93], [-4.33, 10.6, 30.38], [-7.37, 8.18, 29.82], [0.79, 6.41, 29.45], [2.63, 5.47, 29.43], [-0.71, 3.47, 29.04], [-0.85, 5.58, 28.52], [1.21, 3.58, 27.88], [-6.57, 9.69, 27.41], [-3.31, 10.13, 27.06], [-1.49, 3.36, 27.04], [0.01, 4.96, 26.67], [-4.91, 9.33, 26.2]], "relaxed_positions_A": [[-4.78, 4.8, 7.44], [-2.43, 7.2, 7.28], [-2.37, 7.22, 9.57], [-4.74, 7.17, 9.46], [-2.46, 4.82, 9.47], [-4.8, 4.8, 12.11], [-2.4, 7.2, 12.11], [-2.4, 7.2, 14.52], [-4.8, 7.2, 14.52], [-2.4, 4.8, 14.52], [-4.8, 4.8, 16.92], [-2.4, 7.2, 16.92], [-2.4, 7.2, 19.32], [-4.8, 7.2, 19.32], [-2.4, 4.8, 19.32], [-4.89, 4.86, 21.55], [-2.75, 6.97, 21.73], [-2.08, 7.12, 24.07], [-4.8, 6.82, 24.68], [-0.1, 4.37, 24.74], [-4.78, 9.61, 7.44], [-2.43, 12.0, 7.28], [-2.37, 12.02, 9.57], [-4.74, 11.97, 9.46], [-2.46, 9.63, 9.47], [-4.8, 9.6, 12.11], [-2.4, 12.0, 12.11], [-2.4, 12.0, 14.52], [-4.8, 12.0, 14.52], [-2.4, 9.6, 14.52], [-4.8, 9.6, 16.92], [-2.4, 12.0, 16.92], [-2.4, 12.0, 19.32], [-4.8, 12.0, 19.32], [-2.4, 9.6, 19.32], [-4.63, 9.62, 21.72], [-2.53, 11.99, 21.68], [-2.1, 12.49, 24.39], [-4.8, 12.7, 24.69], [-2.39, 9.24, 23.69], [-9.58, 4.8, 7.44], [-7.23, 7.2, 7.28], [-7.17, 7.22, 9.57], [0.06, 2.37, 9.46], [-7.26, 4.82, 9.47], [0.0, 0.0, 12.11], [-7.2, 7.2, 12.11], [-7.2, 7.2, 14.52], [0.0, 2.4, 14.52], [-7.2, 4.8, 14.52], [0.0, 0.0, 16.92], [-7.2, 7.2, 16.92], [-7.2, 7.2, 19.32], [0.0, 2.4, 19.32], [-7.2, 4.8, 19.32], [-4.65, 14.17, 21.51], [-6.76, 7.3, 21.75], [-7.44, 7.39, 23.9], [0.04, 2.22, 23.01], [-7.2, 5.07, 23.52], [0.02, 4.8, 7.44], [2.38, 7.2, 7.28], [2.43, 7.22, 9.57], [0.06, 7.17, 9.46], [2.35, 4.82, 9.47], [0.0, 4.8, 12.11], [2.4, 7.2, 12.11], [2.4, 7.2, 14.52], [0.0, 7.2, 14.52], [2.4, 4.8, 14.52], [0.0, 4.8, 16.92], [2.4, 7.2, 16.92], [2.4, 7.2, 19.32], [0.0, 7.2, 19.32], [2.4, 4.8, 19.32], [-0.07, 4.8, 21.44], [2.9, 7.2, 21.76], [2.23, 7.16, 23.89], [0.13, 7.3, 23.03], [2.32, 4.92, 23.25], [0.02, 9.61, 7.44], [-2.43, 2.4, 7.28], [-2.37, 2.42, 9.57], [0.06, 11.97, 9.46], [2.35, 9.63, 9.47], [0.0, 9.6, 12.11], [-2.4, 2.4, 12.11], [-2.4, 2.4, 14.52], [0.0, 12.0, 14.52], [2.4, 9.6, 14.52], [0.0, 9.6, 16.92], [-2.4, 2.4, 16.92], [-2.4, 2.4, 19.32], [0.0, 12.0, 19.32], [2.4, 9.6, 19.32], [-0.16, 9.88, 21.69], [-2.79, 2.64, 21.88], [-2.04, 2.09, 24.05], [0.07, 10.46, 24.72], [2.56, 9.62, 23.29], [-1.55, 10.01, 37.47], [0.04, 11.04, 36.88], [-1.26, 2.24, 36.61], [0.44, 1.16, 36.71], [1.89, 8.68, 36.26], [1.9, 10.91, 35.76], [-0.93, 11.35, 35.12], [-3.96, 2.92, 34.61], [-0.62, 9.53, 34.23], [1.24, 8.64, 34.23], [2.67, 10.22, 33.84], [-2.24, 2.73, 33.28], [-0.22, 0.77, 32.74], [1.56, 7.96, 32.2], [0.09, 10.99, 31.8], [1.92, 10.07, 31.8], [-1.41, 2.03, 31.4], [-1.53, 10.16, 30.87], [0.5, 2.21, 30.34], [2.27, 9.38, 29.77], [-4.0, 2.81, 29.41], [-2.14, 1.89, 29.4], [-0.69, 9.47, 28.99], [-0.82, 11.58, 28.47], [1.22, 9.62, 27.88], [-1.78, 1.28, 27.36], [-8.11, 6.53, 27.06], [-1.44, 9.34, 27.01], [0.06, 10.94, 26.61], [-0.09, 0.91, 26.16], [-6.35, 6.41, 37.47], [-4.76, 7.44, 36.88], [-1.26, 8.24, 36.61], [0.44, 7.16, 36.71], [-2.91, 5.08, 36.26], [-2.9, 7.31, 35.76], [-5.73, 7.75, 35.12], [-3.96, 8.93, 34.61], [-5.42, 5.93, 34.23], [-3.56, 5.03, 34.23], [-2.13, 6.62, 33.84], [-2.24, 8.73, 33.28], [-0.22, 6.78, 32.74], [-3.24, 4.36, 32.2], [-4.71, 7.39, 31.8], [-2.88, 6.47, 31.8], [-1.41, 8.04, 31.4], [-6.33, 6.56, 30.87], [0.5, 8.21, 30.34], [-2.54, 5.78, 29.77], [-4.0, 8.81, 29.4], [-2.15, 7.89, 29.4], [-5.5, 5.88, 28.98], [-5.63, 7.99, 28.46], [-3.59, 6.01, 27.88], [-1.81, 7.28, 27.35], [1.47, 7.71, 27.06], [-6.26, 5.75, 27.02], [-4.75, 7.38, 26.59], [-0.11, 6.91, 26.16], [3.25, 7.61, 37.47], [-4.76, 13.44, 36.88], [-6.06, 4.64, 36.61], [-4.36, 3.56, 36.71], [-2.91, 11.08, 36.26], [-2.9, 13.31, 35.76], [3.87, 8.95, 35.12], [-8.76, 5.32, 34.61], [-5.42, 11.93, 34.23], [-3.56, 11.04, 34.23], [-2.13, 12.62, 33.84], [-7.04, 5.13, 33.28], [-5.02, 3.17, 32.74], [-3.24, 10.36, 32.2], [-4.71, 13.4, 31.8], [-2.88, 12.47, 31.8], [-6.21, 4.44, 31.4], [3.27, 7.76, 30.87], [-4.3, 4.62, 30.34], [-2.54, 11.78, 29.77], [-8.8, 5.21, 29.41], [-6.95, 4.29, 29.39], [-5.49, 11.88, 28.99], [3.98, 9.17, 28.46], [-3.6, 12.01, 27.88], [-6.6, 3.66, 27.35], [-3.33, 4.12, 27.05], [3.34, 6.96, 27.01], [-4.75, 13.35, 26.58], [-4.89, 3.32, 26.13], [-1.55, 4.01, 37.47], [0.04, 5.04, 36.88], [-6.06, 10.64, 36.61], [-4.36, 9.56, 36.71], [-7.71, 7.48, 36.26], [1.9, 4.91, 35.76], [-0.93, 5.35, 35.12], [0.84, 6.52, 34.61], [-0.62, 3.53, 34.23], [1.24, 2.63, 34.23], [-6.93, 9.02, 33.84], [2.56, 6.33, 33.28], [-5.02, 9.18, 32.74], [-8.05, 6.76, 32.2], [0.09, 4.99, 31.8], [1.92, 4.07, 31.8], [-6.21, 10.44, 31.4], [-1.53, 4.16, 30.87], [-4.3, 10.62, 30.33], [-7.34, 8.19, 29.76], [0.8, 6.42, 29.42], [2.66, 5.49, 29.39], [-0.69, 3.48, 28.99], [-0.83, 5.57, 28.47], [1.21, 3.62, 27.88], [-6.57, 9.7, 27.33], [-3.29, 10.14, 27.01], [-1.47, 3.35, 27.02], [0.02, 4.95, 26.6], [-4.89, 9.32, 26.17]], "largest_force_eV_per_A": 0.058}, "notes_on_the_results": {"warnings": ["Alone, the slab of CsPbF₃ carries a field, by which its bare levels were moved 0.13 eV.", "The joined cell has rearranged, moving an atom of F in CsPbF₃ by 2.4 Å, and another search could end elsewhere.", "The comparison with measurements had no search of the whole zone, and took every spin–orbit shift from r²SCAN, so it doesn't test how the edges of CsPbF₃ are found here.", "Another pair of endings ties with the first, in this ranking or in the potential's alone, so its values could have come first."], "why_null": "Values of other_endings that aren't known to be sound are left out."}, "run_times": ["structure search with the learned potential PET-MAD and D3 (220 atoms): 328 s on 16 vCPUs (AMD EPYC).", "r²SCAN+rVV10 potentials and edges of a bulk crystal in our DFT code (5 atoms): 5 s on 16 vCPUs (AMD EPYC).", "HSE06 band edges of a bulk crystal in our DFT code (5 atoms): 5 s on 16 vCPUs (AMD EPYC).", "r²SCAN+rVV10 relaxation of a slab in our DFT code, 5 runs (100 to 220 atoms): 79 to 1,065 s each on 16 vCPUs (AMD EPYC).", "r²SCAN+rVV10 single point of a slab in our DFT code, 2 runs (220 atoms): 309 to 341 s each on 60 vCPUs (AMD EPYC).", "r²SCAN+rVV10 single point of a slab in our DFT code, 3 runs (100 to 120 atoms): 60 to 147 s each on 16 vCPUs (AMD EPYC).", "HSE06 band edges of CsPbF₃, at listed points and over the zone, in our DFT code (5 atoms): 9 s on 16 vCPUs (AMD EPYC).", "HSE06 band edges of CsPbF₃ over the zone, without and with spin–orbit coupling, each started from r²SCAN, in our DFT code (5 atoms): 24 s on 16 vCPUs (Intel Xeon)."]}